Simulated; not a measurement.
{"formula": "SrSc2(SeO3)4", "space_group": "P-1", "property": "orbital make-up of the electronic states", "method": {"name": "r²SCAN, with Löwdin's projections of the states", "program": "our DFT code", "known_error": "In our tests on 61 crystals, our DFT code and VASP agreed within 0.05 eV on a centre and 1 point on a share nine times in ten, but another choice of orbitals often changes a share by 10 to 60% of itself, and typically moves a centre by 0.1 eV, or by 0.3 for an early metal's d and 0.7 for a metal's p."}, "notes": ["Our DFT code projects the states on free atoms' orbitals, made orthogonal by Löwdin's method, and our own script averages over energy, so counts and shares are approximate.", "A shell's centre is the mean energy of the middle 80% of its filled states, over all its element's atoms, and its marks are the means around their 10% and 90% points. Its count includes its share of the bonds, so a formally empty shell has one too.", "What a shell has below the lowest energy that is counted, as in the 2s bands of N, O and F, is left out, so its count can be short.", "Energies are from the valence-band top, and states are counted down to −12 eV. A shell may have gaps between its marks, so its centre is a mean and needn't be a level. Weight in a distant band can pull a mark far out, and the centre too.", "The shares of the highest filled and the lowest empty state are means over any states that are degenerate with them. Those within 0.3 eV can differ, since a flatter band nearby can outweigh that state.", "The rest of the states lies in shells that aren't named, such as most elements' outer s, or in no orbital, as between the atoms. Most metals' empty p shells aren't projected on, so their neighbours' counts and shares take in part of that weight.", "The empty d shell of Sr is projected on for the shares, and not for the counts.", "The d shells of Sr and Sc are wide enough to take in part of the neighbours' states, so their weight in the filled states can be too high.", "These states are calculated without spin–orbit coupling, which would split Se 4p.", "The remaining notes are on the crystal's structure and ground state.", "The gap in r²SCAN is typically 20 to 30% too narrow, by our tests."], "values": {"filled_shells": {"Sc 3d": {"electrons_per_atom": 1.2, "centre_eV": -3.17, "lower_mark_eV": -6.7, "upper_mark_eV": -1.0}, "Se 4p": {"electrons_per_atom": 2.1, "centre_eV": -4.77, "lower_mark_eV": -6.0, "upper_mark_eV": -1.0}, "O 2p": {"electrons_per_atom": 4.9, "centre_eV": -2.57, "lower_mark_eV": -5.8, "upper_mark_eV": -0.7}}, "shares_within_0.3_eV_of_the_valence_band_top_percent": {"O 2p": 72, "Se 4p": 13, "Sr 4d": 1, "Sc 3d": 1, "the rest": 13}, "shares_within_0.3_eV_of_the_conduction_band_bottom_percent": {"Sc 3d": 54, "Se 4p": 23, "O 2p": 11, "Sr 4d": 2, "the rest": 11}, "shares_of_the_highest_filled_state_percent": {"O 2p": 71, "Se 4p": 13, "the rest": 16}, "shares_of_the_lowest_empty_state_percent": {"Sc 3d": 64, "Se 4p": 15, "O 2p": 10, "the rest": 11}}, "structure": {"cell": {"a": 5.323, "b": 7.026, "c": 7.769, "alpha": 85.86, "beta": 89.14, "gamma": 84.6}, "sites": [["Sr", "1a", 0, 0, 0], ["Sc", "1b", 0, 0, 0.5], ["Sc", "1e", 0.5, 0.5, 0], ["Se", "2i", 0.0111, 0.5472, 0.7337], ["Se", "2i", 0.478, 0.1924, 0.6921], ["O", "2i", 0.023, 0.7098, 0.5642], ["O", "2i", 0.1489, 0.6528, 0.8983], ["O", "2i", 0.2365, 0.9385, 0.2835], ["O", "2i", 0.2837, 0.0168, 0.6795], ["O", "2i", 0.3016, 0.4285, 0.2198], ["O", "2i", 0.4161, 0.2388, 0.9029]], "relaxed_in": "r²SCAN", "starting_structure": "a guess, made by putting other elements into another crystal's structure, and relaxing or resizing it with learned potentials"}, "ground_state": {"method": "r²SCAN", "program": "our DFT code", "energy_above_hull_meV_per_atom": 2, "magnetic_order": "none"}, "run_times": {"this_property": ["Our DFT code, r²SCAN single point with density of states, 2 runs (19 atoms, 80 k-points, 616-point k-mesh for the density of states): 56 to 59 s each on 16 vCPUs (AMD EPYC).", "Of these, the runs added for the analysis of the shells (methods run: r²SCAN) used 15 vCPU-minutes.", "Of these, the runs added for the analysis of the band edges (methods run: r²SCAN) used 16 vCPU-minutes.", "A calculation may also rest on runs that weren't added for it."]}}